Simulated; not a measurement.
{"reaction": "RuO4 + HF → RuO3(OH)F", "what": "Addition in the gas: the H–F bond of HF adds across Ru=O, with F going to Ru.", "about": "One reaction of two uncharged molecules in the gas. The first is a precursor for atomic layer or chemical vapour deposition, a fragment of one or the product of its earlier exchanges, and the other a co-reactant, etchant, by-product or radical that it may meet. Such reactions run where doses overlap, and are only analogues of those on a surface. The reaction was listed by rule, so the same pair may react faster in another way, and its molecules may never have been made. Each is taken as a monomer, though some, such as BH3 and many of Al's, dimerise. Formulas show which atoms are joined, and no multiple bonds.", "method": {"program": "PySCF 2.15.1, in Gaussian basis sets with density fitting. Elements beyond Kr have scalar-relativistic core potentials, and lighter ones no relativity.", "search": "The learned potential OrbMol-v2 searched each molecule's shapes, conformers and spins. It sought the path from random guesses with the bonds half made, and by drawing the free molecules together, and followed each saddle down on both sides. Isomers of one complex are taken to interconvert freely.", "structures": "The lowest few forms of each molecule and the lowest path's saddles were relaxed in ωB97X-D3(BJ), in def2-TZVP with def2-SVP on C and H. So were that path's intermediates, and the reactants' complex and the deepest one where the potential binds them by over 34 kJ/mol, in one whole spin. That functional also gave the harmonic vibrations (by finite differences), the dipoles, the Mayer bond orders and the Hirshfeld charges, whose free atoms are spherical, spin-restricted Hartree–Fock ones.", "energies": "Single points on those structures in def2-TZVPD, with no counterpoise correction. ωB97M-V is the main method, and each molecule has the spin that is lowest in it. Open shells are unrestricted, and so is a singlet saddle, pair's complex or molecule with a partly filled d shell, where ωB97X-D3(BJ) finds that lower. Those states were tested for stability only in that functional, from which the others start. The d⁰ molecules of Cr, Ru and Os were tested too, unless a doubt says otherwise, but are taken as open shells only where all four functionals prefer that by 8 kJ/mol or more, since exact exchange favours it. Other singlet molecules are restricted and untested. r²SCAN has no exact exchange, and usually puts barriers too low. Spin–orbit coupling is left out, but for the levels of free O, OH and halogen atoms, which are from separate first-order PBE0 runs in our DFT code.", "CCSD(T)": "On restricted Hartree–Fock orbitals with a frozen core, in def2-TZVPP, plus MP2's change on going to def2-QZVPP. It isn't extrapolated to a complete basis. Transition metals' outer s and p shells, and the d shells of Ga to Br and In to I, are correlated in these valence bases with no counterpoise correction, which overbinds their saddles and complexes (by up to 26 kJ/mol, or 39%, in a few tests in MP2).", "thermal_terms": "Ideal gases at 1 bar, of rigid rotors with unscaled harmonic vibrations, each in one conformer. The entropy of modes under about 100 cm⁻¹ is damped by Grimme's formula. All the methods share these terms.", "rates": "Transition-state theory from the free reactants over each saddle, with Eckart's tunnelling. That is in series with their meeting, as hard spheres 5 Å across, and with the products' parting, by detailed balance with such a meeting (or for a single product, with its falling apart at kT/h). They're forward rates, in the limit of high pressure, with any complex in a steady state. An error of 10 kJ/mol changes one eightfold at 300 °C. The shared entropies' error can be tenfold too, and isn't in the spread."}, "known_errors": ["Against measurements on small molecules, ωB97M-V missed three of our five marks. Its reaction enthalpies are off by 7 kJ/mol on average (8%) in 27 cases with no transition metal, which passed, and by 20 (24%) in 14 with one, which missed. Its 16 rates of abstraction are off threefold on average, which passed. Its 12 other rates are off twentyfold, and their changes between like cases by 106%, which missed. The worst are its only two of transition metals: Ti(NMe2)4 with NH3 is ten million times too slow, for no known reason, and Fe(CO)4 with H2, which changes spin, 20,000 times too fast. Its 20 activation energies are off by 7 kJ/mol (42%), which missed. In that order CCSD(T), which lacks that Ti case, is off by 6%, 16%, elevenfold, eightfold and 21%. Four more cases have no calculated rate. Nearly all the rates are of silanes and germanes, and none is of Mo, W, Ru, Rh or Ir, nor of an exchange between centres, a silylation, an addition to an oxo or a transfer of O.", "In 47 random cases with a rate, most of them small, a separate search from other random starts gave one over ten times higher in 1 (2%), by 300,000 times, and over ten times lower in 2.", "DFT refines only the potential's lowest saddle for a stage, unless that fails. "], "molecules": {"RuO4": {"spin": "singlet", "charges_e": ["Ru +1.07"], "dipole_D": 0.0, "symmetry_number": 12}, "HF": {"spin": "singlet", "reacting_bonds": ["H–F 0.93 Å, order 0.97"], "dipole_D": 1.9, "symmetry_number": 1}, "RuO3(OH)F": {"spin": "singlet", "reacting_bonds": ["Ru–F 1.95 Å, order 0.70", "H–O 0.98 Å, order 0.93"], "charges_e": ["Ru +1.07"], "dipole_D": 0.81, "symmetry_number": 1}}, "the_parted_bond_in_the_product": "H–F 1.86 Å, order 0.03", "reaction_enthalpy_at_298_K_kJ_mol": {"ωB97M-V": 84.9, "PW6B95-D3(BJ)": 86.5, "PBE0-D3(BJ)": 87.1, "r²SCAN-D4": 68.1, "CCSD(T)": 88.6, "range": "20.5 kJ/mol, 25% of their mean size", "signs": "agree"}, "of_which_zero_point_kJ_mol": 11.6, "reaction_entropy_at_298_K_J_mol_K": -123.1, "ωB97M-V_reaction_free_energy_at_1_bar_kJ_mol": {"100 °C": 130.9, "200 °C": 143.4, "300 °C": 155.8, "400 °C": 168.1}, "paths": [{"whole_spin": "singlet", "tries": 192, "path": "The lowest found. A lower one may exist.", "stages": [{"saddle_between": "the reactants' complex and the product, by descents in DFT", "imaginary_mode_cm-1": "739i", "enthalpy_over_the_free_reactants_at_298_K_kJ_mol": {"ωB97M-V": 102.0, "PW6B95-D3(BJ)": 103.5, "PBE0-D3(BJ)": 100.5, "r²SCAN-D4": 82.1, "CCSD(T)": 106.0, "range": "23.9 kJ/mol, 24% of their mean size", "signs": "agree"}, "of_which_zero_point_kJ_mol": 1.9, "entropy_at_298_K_J_mol_K": -129.1, "parting": ["H–F 1.32 Å, order 0.30"], "forming": ["Ru–F 2.18 Å, order 0.51", "H–O 1.10 Å, order 0.64"], "charge_on_the_first_reactants_atoms_e": 0.18, "structure_Å": "Ru 0.00 0.00 0.00; O 0.01 0.76 1.46; O -1.56 0.04 -0.51; O 1.15 1.10 -0.81; O 0.51 -1.53 0.30; F 0.38 -0.56 -2.07; H 1.07 0.51 -1.73"}]}], "rates": {"°C": [100, 200, 300, 400], "log10_rate_constant_cm3_per_molecule_and_s": {"ωB97M-V": [-27.3, -24.2, -22.1, -20.6], "PW6B95-D3(BJ)": [-27.5, -24.3, -22.2, -20.7], "PBE0-D3(BJ)": [-27.1, -24.0, -22.0, -20.5], "r²SCAN-D4": [-24.5, -22.0, -20.3, -19.1], "CCSD(T)": [-27.8, -24.6, -22.5, -20.9], "range": [3.3, 2.6, 2.2, 1.8]}, "ωB97M-V_log10_chance_per_collision": [-18.0, -14.9, -12.9, -11.5], "ωB97M-V_limited_at_300_°C_by": "a saddle", "ωB97M-V_tunnelling_factor_at_the_highest_saddle": [1.4, 1.2, 1.2, 1.1]}, "doubts": ["A single product has to lose its energy in collisions, so at a reactor's low pressure the rate can be far lower, or the product may fall apart in another way.", "Some of these results are doubtful; see the notes after them."], "notes_on_the_results": {"doubts": ["In ωB97X-D3(BJ) RuO3(OH)F has a singlet form at least 78 kJ/mol lower, in which a new O–O bond has formed, so it may not last."]}, "run_times": ["search over shapes, conformers and spins, with the learned potential OrbMol-v2, 3 runs (2 to 7 atoms): 12 to 26 s each on 4 vCPUs (AMD EPYC, Intel Xeon).", "ωB97X-D3(BJ) relaxations and vibrations, and single points in four functionals, in PySCF, 5 runs (5 to 7 atoms): 175 to 3,409 s each on 8 vCPUs (AMD EPYC, Intel Xeon).", "ωB97X-D3(BJ) relaxations and vibrations, and single points in four functionals, in PySCF (2 atoms): 10 s on 4 vCPUs (AMD EPYC).", "search for a reaction's path, with the learned potential OrbMol-v2, 2 runs (7 atoms): 150 to 229 s each on 16 vCPUs (AMD EPYC).", "ωB97X-D3(BJ) saddle search and vibrations, and single points in four functionals, in PySCF (7 atoms): 576 s on 8 vCPUs (AMD EPYC).", "CCSD(T) in a triple-zeta basis, and MP2 in that and a quadruple-zeta one, in PySCF, 3 runs (5 to 7 atoms): 329 to 1,683 s each on 8 vCPUs (AMD EPYC, Intel Xeon).", "CCSD(T) in a triple-zeta basis, and MP2 in that and a quadruple-zeta one, in PySCF (2 atoms): 4 s on 4 vCPUs (AMD EPYC)."]}